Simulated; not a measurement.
{"material": "Pnna SnWO₄(100) on I-42m Zr₃GeO₈(101)", "family": "junctions of semiconductors and insulators", "design": {"substrate": "Zr3GeO8", "film": "SnWO4", "fit": 1}, "method": "One abrupt interface between two stoichiometric slabs in vacuum, at 0 K, with the film strained to the substrate. Indices are on the axes of each space group's standard setting. Each crystal was relaxed beforehand in r²SCAN+rVV10 in VASP. The learned potential PET-MAD ranked its faces and endings, and with D3 chose the arrangement, and but for magnetic metals and some other magnets set the film's thinning and inner displacements and each slab's far face, which DFT holds as they are. r²SCAN+rVV10 in our DFT code (PAW, 480 eV, dipole correction) relaxed up to 6 Å on each side of the interface, and the same atoms of each slab alone, for up to three pairs of endings. The values are those of the pair with the highest work of separation less the cost of its two cuts, which is the potential's less what the bare slabs gain in DFT. Band edges are those of the unstrained bulk crystals in HSE06, plus any spin–orbit shift from r²SCAN in VASP, lined up by the atoms' potentials in each slab's middle, and followed to the interface along any field there.", "check_against_measurements": {"summary": "The valence offsets were compared with published measurements on 103 pairs, whatever face was measured, and the conduction offsets on 40, many of them derived from measured gaps. They were 0.91 and 0.93 eV off (root mean square). Half of the valence offsets were within 0.38 eV, but 19 missed by over 1 eV, and the worst by 3.9 eV. Sorted afterwards, those with a face that is said to be made neutral by a partly filled plane, or with a warning of a field, did no better than predicting no change, and those with a gap of over 6 eV were about 1.2 eV off. The work and the dipole are unchecked. About a fifth of the library was added after this comparison: most of its magnets, ordered alloys and semimetals, every crystal of over 24 atoms, and those with Pr, Nd or a noble gas.", "properties": {"valence offset": {"bar": "missed, with a mean error in a change of 0.92 eV, against a bar of 0.35 and 1.76 for predicting no change", "least_change_taken_as_resolved": "0.95 eV"}, "conduction offset": {"bar": "missed, with a mean error in a change of 0.70 eV, against a bar of 0.35 and 1.42 for predicting no change", "least_change_taken_as_resolved": "0.95 eV"}}}, "known_limit": "Our DFT code often warns that a k-mesh, which is shifted off Γ, lacks the crystal's symmetry. For 107 bulk crystals with that warning, the HSE06 gaps were within 0.1 eV of VASP's. Its effect on the slabs is untested.", "warnings": ["Nothing tests how far the two crystals would react in time, or whether this interface could be grown. Other faces, endings or oxygen contents can give very different values."], "caution": "Some of these results are doubtful; see the notes after them.", "substrate": {"formula": "Zr3GeO8", "space_group": "I-42m", "lattice_lengths_A": [5.009, 5.009, 10.454], "face": "(101)", "cells_in_the_ending": 1, "outer_planes_before_relaxing": "ZrO, O₂ at 0.8 Å, Ge at 1.4 Å, O₂ at 2.0 Å", "on_the_relaxed_bare_face": "each element's outermost atom lies at a depth of 0.0 Å for O, 0.6 Å for Zr and 1.2 Å for Ge", "hse06_gap_eV": 5.72, "r2scan_rvv10_gap_without_spin_orbit_coupling_eV": 4.58, "spin_orbit_coupling_included": true, "bare_ionisation_energy_eV": 7.28, "bare_electron_affinity_eV": 1.57}, "film": {"formula": "SnWO4", "space_group": "Pnna", "lattice_lengths_A": [5.564, 11.667, 4.98], "face": "(100)", "cells_in_the_ending": 1, "outer_planes_before_relaxing": "O₄, W at 0.3 Å, Sn₂ at 0.8 Å, WO₂ at 1.5 Å", "on_the_relaxed_bare_face": "each element's outermost atom lies at a depth of 0.0 Å for O, 0.5 Å for Sn and 1.2 Å for W", "note": "The lattice lengths are the unstrained crystal's, and the bare levels the strained film's.", "hse06_gap_eV": 1.78, "r2scan_rvv10_gap_without_spin_orbit_coupling_eV": 1.25, "spin_orbit_coupling_included": true, "bare_ionisation_energy_eV": 6.26, "bare_electron_affinity_eV": 4.48}, "fit": "1 cell of SnWO₄(100) on 2 of Zr₃GeO₈(101), with [001] along [010], in 58.1 Å² and 192 atoms; the film is strained by +0.6% and −0.6% in the plane and +0.3% along its normal", "values": {"valence_offset_eV": 2.11, "conduction_offset_eV": -1.83, "work_of_separation_J_per_m2": 1.25, "shortest_distance_across_A": 2.07, "interface_dipole_eV": 1.09, "alignment": "straddling (type I), with the lower conduction edge in SnWO₄ and the higher valence edge in SnWO₄"}, "standard_errors": {}, "definitions": {"valence_offset_eV": "The film's valence edge less the substrate's.", "conduction_offset_eV": "The film's conduction edge less the substrate's.", "work_of_separation_J_per_m2": "The energy to part the interface into two relaxed slabs, with the film still strained.", "shortest_distance_across_A": "The shortest distance between an atom of the substrate and one of the film.", "interface_dipole_eV": "How far joining raises the film's levels against the substrate's, from where a common vacuum level puts them."}, "search": ["the learned potential PET-MAD, with D3's dispersion, relaxed 48 placings of 3 pairs of endings, and has a work of separation of 1.26 J/m² for this one", "Zr₃GeO₈ ends, before relaxing and in one cell of its face, in ZrO, O₂ at 0.8 Å, Ge at 1.4 Å, O₂ at 2.0 Å", "SnWO₄ ends, before relaxing and in one cell of its face, in O₄, W at 0.3 Å, Sn₂ at 0.8 Å, WO₂ at 1.5 Å"], "other_endings": ["in the same DFT with Zr₃GeO₈ ending in O, ZrO at 0.6 Å, ZrO at 1.5 Å, O at 1.8 Å (the cut goes through a plane of O₂, and leaves it partly filled, with O), which ranks 0.11 J/m² behind: valence offset +2.06 eV, conduction offset −1.88 eV, dipole +0.44 eV and work of separation 1.32 J/m², with a bare ionisation energy of 7.89 eV for Zr₃GeO₈ and O–Zr nearest across (its joined cell's furthest atom, of O, moved 1.73 Å; less sure, for a rearranged joined cell and a rearranged bare slab)", "in the same DFT with Zr₃GeO₈ ending in ZrO, O at 0.3 Å, ZrO at 1.2 Å, O₂ at 1.8 Å, which ranks 0.11 J/m² behind: valence offset +2.30 eV, conduction offset −1.64 eV, dipole +1.11 eV and work of separation 1.15 J/m², with a bare ionisation energy of 7.44 eV for Zr₃GeO₈ and O–Zr nearest across (its joined cell's furthest atom, of O, moved 1.74 Å; less sure, for a rearranged joined cell and a rearranged bare slab)"], "bonding": "shortest distance across 2.07 Å (O–Zr, the film's atom first); contacts within 1.17 times their covalent radii and 0.7 Å of both atoms' shortest: O–Zr 6.9 per nm² at 2.07–2.27 Å, Sn–O 5.2 per nm² at 2.10–2.28 Å", "structure": {"cell_A": [[5.009, 0.0, 0.0], [0.0, 11.592, 0.0], [0.0, 0.0, 56.0]], "symbols": "O Zr O O Zr O O Ge O O Zr O O Zr O O Zr O O Ge O O Zr O O Zr O O Zr O O Ge O O Zr O O Zr O O Zr O O Ge O O Zr O O Zr O O Zr O O Ge O O Zr O O Zr O O Zr O O Ge O O Zr O O Zr O O Zr O O Ge O O Zr O O Zr O O Zr O O Ge O O Zr O O O O O W Sn Sn W O O O O O O O O W Sn Sn W O O O O O O O O W Sn Sn W O O O O O O O O W Sn Sn W O O O O O O O O W Sn Sn W O O O O O O O O W Sn Sn W O O O O O O O O W Sn Sn W O O O O O O O O W Sn Sn W O O O O", "substrate_atoms": 96, "positions_from_the_learned_potential_A": [[1.46, 1.52, 7.53], [0.29, 3.01, 8.19], [0.95, 4.84, 7.86], [3.69, 4.41, 8.87], [2.46, 0.46, 8.9], [4.07, 1.76, 9.36], [1.43, 2.84, 9.82], [2.61, 4.14, 10.22], [1.48, 5.36, 10.78], [1.53, 0.38, 10.79], [5.0, 1.65, 11.3], [3.62, 3.61, 11.55], [0.96, 3.16, 12.33], [0.01, 5.1, 12.45], [3.49, 1.23, 12.61], [1.07, 0.77, 13.33], [2.5, 2.74, 13.57], [4.02, 4.03, 14.05], [1.44, 4.87, 14.14], [0.0, 0.39, 14.7], [3.94, 1.69, 15.26], [1.52, 2.54, 15.35], [0.0, 3.82, 15.83], [1.07, 0.0, 16.07], [0.99, 5.34, 16.79], [2.5, 1.47, 16.96], [3.49, 3.39, 17.13], [1.07, 2.93, 17.85], [2.5, 4.91, 18.09], [1.52, 0.39, 18.57], [3.94, 1.24, 18.66], [0.0, 2.55, 19.22], [3.97, 3.86, 19.79], [1.56, 4.73, 19.9], [2.48, 0.24, 20.37], [1.15, 2.17, 20.52], [3.53, 1.73, 21.4], [2.51, 3.6, 21.48], [3.56, 5.47, 21.68], [1.11, 5.11, 22.39], [5.0, 1.22, 22.78], [1.47, 2.59, 23.06], [3.9, 3.47, 23.45], [0.11, 4.72, 23.8], [1.53, 0.37, 24.3], [4.0, 1.03, 24.51], [2.5, 2.27, 24.82], [1.32, 4.28, 25.04], [3.97, 7.32, 7.53], [2.79, 8.81, 8.19], [3.45, 10.64, 7.86], [1.18, 10.21, 8.87], [4.97, 6.25, 8.9], [1.57, 7.55, 9.36], [3.94, 8.64, 9.82], [0.1, 9.93, 10.22], [3.98, 11.16, 10.78], [4.03, 6.18, 10.79], [2.49, 7.44, 11.3], [1.12, 9.4, 11.55], [3.47, 8.96, 12.33], [2.52, 10.9, 12.45], [0.98, 7.02, 12.61], [3.57, 6.56, 13.33], [0.0, 8.54, 13.57], [1.52, 9.82, 14.05], [3.94, 10.67, 14.14], [2.5, 6.18, 14.7], [1.44, 7.49, 15.26], [4.02, 8.34, 15.35], [2.5, 9.62, 15.83], [3.57, 5.8, 16.07], [3.49, 11.14, 16.79], [0.0, 7.26, 16.96], [0.99, 9.19, 17.13], [3.57, 8.73, 17.85], [0.0, 10.7, 18.09], [4.02, 6.19, 18.57], [1.44, 7.04, 18.66], [2.5, 8.35, 19.22], [1.43, 9.64, 19.79], [3.99, 10.51, 19.87], [0.01, 5.99, 20.32], [3.56, 7.91, 20.57], [0.97, 7.53, 21.35], [4.95, 9.45, 21.44], [0.94, 11.37, 21.66], [3.5, 10.85, 22.36], [2.51, 6.96, 22.52], [3.93, 8.32, 22.99], [1.09, 9.4, 23.34], [2.4, 10.56, 23.71], [4.15, 6.12, 24.35], [1.68, 7.05, 24.38], [5.0, 8.19, 24.7], [3.19, 9.72, 25.02], [2.35, 3.56, 48.47], [3.73, 1.07, 47.97], [1.87, 8.69, 47.93], [4.32, 7.63, 47.26], [2.91, 2.49, 47.25], [0.5, 5.85, 47.29], [0.11, 11.35, 46.9], [2.85, 8.39, 46.56], [1.49, 1.91, 46.28], [4.06, 3.43, 46.24], [2.01, 6.65, 46.14], [3.49, 10.12, 46.18], [1.11, 4.26, 45.06], [4.44, 0.98, 45.16], [1.44, 8.92, 45.03], [3.92, 7.9, 44.67], [0.32, 2.67, 44.66], [2.67, 5.59, 44.24], [2.97, 11.29, 44.14], [0.31, 8.43, 43.71], [1.53, 2.04, 43.49], [4.07, 3.18, 43.49], [1.07, 6.75, 43.35], [4.64, 10.18, 43.33], [2.06, 4.31, 42.22], [3.59, 0.95, 42.22], [1.57, 8.98, 42.08], [4.08, 7.88, 42.07], [2.82, 2.63, 41.85], [0.47, 5.53, 41.37], [0.17, 11.32, 41.38], [2.82, 8.43, 40.9], [1.57, 2.08, 40.68], [4.07, 3.18, 40.67], [2.06, 6.75, 40.53], [3.58, 10.11, 40.53], [1.08, 4.31, 39.43], [4.56, 0.95, 39.42], [1.57, 8.98, 39.29], [4.08, 7.88, 39.28], [0.32, 2.63, 39.06], [2.68, 5.53, 38.58], [2.97, 11.32, 38.59], [0.32, 8.43, 38.1], [1.57, 2.09, 37.89], [4.08, 3.19, 37.88], [1.08, 6.75, 37.74], [4.57, 10.11, 37.74], [2.06, 4.31, 36.64], [3.59, 0.95, 36.63], [1.57, 8.98, 36.49], [4.08, 7.88, 36.49], [2.82, 2.63, 36.27], [0.47, 5.53, 35.79], [0.17, 11.32, 35.8], [2.82, 8.43, 35.31], [1.57, 2.08, 35.09], [4.07, 3.18, 35.09], [2.06, 6.75, 34.95], [3.58, 10.11, 34.95], [1.08, 4.31, 33.85], [4.56, 0.95, 33.84], [1.57, 8.98, 33.7], [4.08, 7.88, 33.7], [0.32, 2.63, 33.48], [2.68, 5.53, 33.0], [2.97, 11.32, 33.01], [0.32, 8.43, 32.52], [1.57, 2.09, 32.3], [4.08, 3.19, 32.3], [1.08, 6.75, 32.16], [4.57, 10.11, 32.16], [2.1, 4.35, 30.99], [3.53, 0.9, 31.0], [1.71, 9.15, 31.0], [3.96, 7.73, 31.05], [2.77, 2.61, 30.63], [0.36, 5.25, 30.04], [0.24, 11.55, 30.09], [2.85, 8.42, 29.82], [1.5, 2.1, 29.51], [4.02, 3.12, 29.45], [1.44, 7.19, 29.25], [4.24, 9.6, 29.17], [0.83, 4.26, 28.12], [4.59, 0.89, 28.21], [1.89, 9.37, 28.27], [3.87, 7.27, 28.48], [0.13, 2.62, 27.67], [2.43, 5.76, 26.05], [3.22, 10.9, 26.84], [0.34, 8.26, 27.96], [1.42, 2.0, 26.59], [3.87, 3.04, 26.48], [0.63, 7.11, 26.61], [4.95, 9.45, 26.58]], "relaxed_positions_A": [[1.46, 1.52, 7.53], [0.29, 3.01, 8.19], [0.95, 4.84, 7.86], [3.69, 4.41, 8.87], [2.46, 0.46, 8.9], [4.07, 1.76, 9.36], [1.43, 2.84, 9.82], [2.61, 4.14, 10.22], [1.48, 5.36, 10.78], [1.53, 0.38, 10.79], [5.0, 1.65, 11.3], [3.62, 3.61, 11.55], [0.96, 3.16, 12.33], [0.01, 5.1, 12.45], [3.49, 1.23, 12.61], [1.07, 0.77, 13.33], [2.5, 2.74, 13.57], [4.02, 4.03, 14.05], [1.44, 4.87, 14.14], [0.0, 0.39, 14.7], [3.94, 1.69, 15.26], [1.52, 2.54, 15.35], [0.0, 3.82, 15.83], [1.07, 0.0, 16.07], [0.99, 5.34, 16.79], [2.5, 1.47, 16.96], [3.49, 3.39, 17.13], [1.07, 2.93, 17.85], [2.5, 4.91, 18.09], [1.52, 0.39, 18.57], [3.94, 1.24, 18.66], [0.0, 2.55, 19.22], [3.96, 3.85, 19.78], [1.55, 4.73, 19.89], [2.48, 0.24, 20.38], [1.15, 2.18, 20.52], [3.53, 1.72, 21.39], [2.51, 3.6, 21.49], [3.56, 5.48, 21.67], [1.1, 5.1, 22.38], [4.99, 1.23, 22.79], [1.48, 2.59, 23.06], [3.9, 3.46, 23.42], [0.09, 4.73, 23.8], [1.51, 0.37, 24.29], [3.99, 1.02, 24.48], [2.49, 2.27, 24.84], [1.29, 4.28, 25.03], [3.97, 7.32, 7.53], [2.79, 8.81, 8.19], [3.45, 10.64, 7.86], [1.18, 10.21, 8.87], [4.97, 6.25, 8.9], [1.57, 7.55, 9.36], [3.94, 8.64, 9.82], [0.1, 9.93, 10.22], [3.98, 11.16, 10.78], [4.03, 6.18, 10.79], [2.49, 7.44, 11.3], [1.12, 9.4, 11.55], [3.47, 8.96, 12.33], [2.52, 10.9, 12.45], [0.98, 7.02, 12.61], [3.57, 6.56, 13.33], [0.0, 8.54, 13.57], [1.52, 9.82, 14.05], [3.94, 10.67, 14.14], [2.5, 6.18, 14.7], [1.44, 7.49, 15.26], [4.02, 8.34, 15.35], [2.5, 9.62, 15.83], [3.57, 5.8, 16.07], [3.49, 11.14, 16.79], [0.0, 7.26, 16.96], [0.99, 9.19, 17.13], [3.57, 8.73, 17.85], [0.0, 10.7, 18.09], [4.02, 6.19, 18.57], [1.44, 7.04, 18.66], [2.5, 8.35, 19.22], [1.41, 9.64, 19.78], [3.98, 10.51, 19.86], [0.01, 6.0, 20.33], [3.57, 7.91, 20.55], [0.98, 7.53, 21.35], [4.94, 9.45, 21.45], [0.92, 11.37, 21.64], [3.47, 10.85, 22.34], [2.51, 6.96, 22.55], [3.92, 8.33, 22.98], [1.08, 9.4, 23.34], [2.39, 10.56, 23.71], [4.13, 6.13, 24.32], [1.66, 7.05, 24.38], [4.98, 8.19, 24.7], [3.18, 9.71, 25.02], [2.35, 3.57, 48.43], [3.73, 1.08, 47.93], [1.86, 8.7, 47.89], [4.32, 7.64, 47.22], [2.91, 2.5, 47.2], [0.5, 5.86, 47.25], [0.11, 11.36, 46.86], [2.84, 8.4, 46.52], [1.48, 1.92, 46.24], [4.06, 3.44, 46.2], [2.01, 6.66, 46.09], [3.49, 10.14, 46.14], [1.11, 4.28, 45.02], [4.44, 1.0, 45.12], [1.43, 8.93, 44.98], [3.91, 7.91, 44.62], [0.32, 2.68, 44.62], [2.66, 5.6, 44.2], [2.97, 11.3, 44.1], [0.3, 8.44, 43.67], [1.53, 2.05, 43.45], [4.07, 3.19, 43.45], [1.07, 6.76, 43.31], [4.64, 10.19, 43.29], [2.06, 4.32, 42.18], [3.59, 0.97, 42.18], [1.57, 8.99, 42.04], [4.07, 7.89, 42.03], [2.82, 2.64, 41.81], [0.47, 5.54, 41.33], [0.17, 11.33, 41.34], [2.82, 8.44, 40.86], [1.57, 2.09, 40.64], [4.07, 3.19, 40.63], [2.06, 6.76, 40.49], [3.58, 10.12, 40.49], [1.08, 4.33, 39.39], [4.56, 0.97, 39.38], [1.57, 8.99, 39.25], [4.08, 7.89, 39.24], [0.32, 2.64, 39.02], [2.68, 5.54, 38.54], [2.97, 11.33, 38.55], [0.32, 8.44, 38.06], [1.57, 2.1, 37.85], [4.08, 3.2, 37.84], [1.08, 6.76, 37.7], [4.57, 10.12, 37.7], [2.06, 4.32, 36.6], [3.59, 0.97, 36.59], [1.57, 8.99, 36.45], [4.07, 7.89, 36.45], [2.82, 2.64, 36.23], [0.47, 5.54, 35.75], [0.17, 11.33, 35.76], [2.82, 8.44, 35.27], [1.57, 2.09, 35.05], [4.07, 3.19, 35.05], [2.06, 6.76, 34.91], [3.58, 10.12, 34.91], [1.08, 4.33, 33.81], [4.56, 0.97, 33.8], [1.57, 8.99, 33.66], [4.08, 7.89, 33.66], [0.32, 2.64, 33.44], [2.68, 5.54, 32.96], [2.97, 11.33, 32.97], [0.32, 8.44, 32.48], [1.57, 2.1, 32.26], [4.08, 3.2, 32.26], [1.08, 6.76, 32.12], [4.57, 10.12, 32.12], [2.09, 4.37, 30.94], [3.54, 0.92, 30.95], [1.69, 9.14, 30.94], [3.96, 7.75, 31.0], [2.77, 2.63, 30.61], [0.35, 5.26, 30.04], [0.27, 11.58, 30.08], [2.85, 8.42, 29.78], [1.48, 2.12, 29.49], [3.99, 3.13, 29.39], [1.41, 7.18, 29.22], [4.25, 9.61, 29.13], [0.83, 4.28, 28.08], [4.59, 0.9, 28.2], [1.9, 9.37, 28.23], [3.84, 7.28, 28.43], [0.12, 2.63, 27.66], [2.34, 5.74, 26.12], [3.25, 10.9, 26.85], [0.33, 8.27, 27.95], [1.42, 2.0, 26.58], [3.87, 3.04, 26.45], [0.59, 7.09, 26.59], [4.97, 9.46, 26.54]], "largest_force_eV_per_A": 0.049}, "notes_on_the_results": {"warnings": ["The joined cell has rearranged, moving an atom of Sn in SnWO₄ by 1.3 Å, and another search could end elsewhere.", "The crystals have begun to react or mix, and the values include that. These atoms have lost at least half of their shortest bonds to their own crystal, and are bonded to the other: 1 Sn of SnWO₄ (from O to O).", "Alone, the slab of SnWO₄ has rearranged, moving an atom of Sn by 1.4 Å. Its bare levels are that slab's, and the work is measured against it."]}, "run_times": ["structure search with the learned potential PET-MAD and D3 (192 atoms): 822 s on 16 vCPUs (AMD EPYC).", "r²SCAN+rVV10 potentials and edges of a bulk crystal in our DFT code, 2 runs (12 to 24 atoms): 9 s each on 16 vCPUs (AMD EPYC, Intel Xeon).", "HSE06 band edges of a bulk crystal in our DFT code (12 atoms): 13 s on 16 vCPUs (AMD EPYC).", "HSE06 band edges of a bulk crystal in our DFT code (24 atoms): 11 s on 60 vCPUs (AMD EPYC).", "r²SCAN+rVV10 relaxation of a slab in our DFT code, 7 runs (96 to 192 atoms): 66 to 1,159 s each on 16 vCPUs (AMD EPYC, Intel Xeon).", "r²SCAN+rVV10 single point of a slab in our DFT code, 7 runs (96 to 192 atoms): 48 to 193 s each on 16 vCPUs (AMD EPYC, Intel Xeon)."]}